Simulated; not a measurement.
{"subject": "Diffusion of Ru in place of Ni, with one Ni vacancy, along the (110) twin boundary of NiSi (MnP type)", "series": ["Vacancies, alone or with a guest, diffusing along the (110) twin boundary of NiSi (MnP type), in which the moving element changes", "Diffusion of Ru in place of Ni, with one Ni vacancy, along grain boundaries of NiSi (MnP type), in which the boundary changes"], "method": "Plane-wave PAW r²SCAN, at a cutoff of 480 eV, with no spin–orbit coupling, zero-point energy, tunnelling or entropy. The periodic cell has 144 sites and one defect, 8.3 Å from its images. Its size is fixed, as are the atoms at its second boundary, 12.5 Å away. The perfect crystal's cell has 96 sites, and meshes that are about as dense. A learned potential proposed the defect's forms and the hops between them, some of several atoms at once, within about 4.5 Å of the boundary. An optimiser of ours then relaxed on r²SCAN's forces the forms that might be lowest, and the forms and saddles of the lowest routes, aiming at 0.03 eV/Å, on 6 k-points and with a Gaussian smearing of 0.25 eV. Those runs had no spin. It passed by those of the host's hops that the potential, corrected by the case's DFT results, put about 0.3 eV or more under their route's top. Hops in which atoms pass from site to site in a ring round the cell, or that take an antisite about half its width from the rest of the defect, were left out. Each relaxed hop was traced from end to end, in steps that move no atom by more than about 1 Å, so a short one may have no points but its ends and its top. No frequencies were calculated. Each energy is a single point on 36 k-points, with a search for lower electronic states, extrapolated from a smearing of 0.15 eV. There the program solves a few k-points and interpolates to the rest, and the search's trials take a coarser mesh. The other methods are such single points on r²SCAN's deciding structures, on 36 k-points, scaled to their own volume of NiSi: PBEsol (360 eV, lengths × 0.9978) and RPBE (360 eV, lengths × 1.0162). Lengths, charges and moments are r²SCAN's. A route is a chain of hops that carries Ru on without end, at least partly along the named direction, and its migration barrier is its highest point over that defect's lowest form. A guest and its vacancy or extra atom travel together, within about half the cell's width, so routes on which they part are left out. Of the host's atoms only Ni was sent from site to site, so forms and routes with antisites weren't sought, though any that turned up count. They could raise or lower the barrier. Each migration barrier counts from the lowest state in its own cell, so where the boundary binds the mover it can have a higher one than the crystal and still carry more.", "known_errors": "In random cases without a gap, a second search, twice as hard and on another potential, changed the easiest direction's value by 0.03 eV on average (2% of the mean value), and by over 0.1 eV in 4 of 32, and the other direction's by 0.02 eV on average (1% of the mean value), and by over 0.1 eV in 3 of 32. In tests, mostly of metals' grain boundaries, a new search in a cell of about twice the area changed the easiest direction's value by 0.15 eV on average (8% of the mean value), and by over 0.1 eV in 7 of 12, and the other direction's by 0.13 eV on average (6% of the mean value), and by over 0.1 eV in 3 of 11. One ordered boundary or interface at 0 K isn't a real one, which is more disordered and has many routes. ", "lab_check": "Too few measurements could be compared to pass or fail our migration barriers in conducting compounds. The mean error of r²SCAN was 1.56 eV for 3 loosely measured activation energies of guests in films of TiN (205% of their size, with all of ours too high). Such measurements disagree widely, and a film may have open gaps between its grains.", "clean_boundary": {"method": "r²SCAN", "crystal": "MnP type", "disorientation_deg": 66.63, "energy_J_m2": 0.647, "excess_volume_A": -0.05, "work_of_separation_J_m2": 3.24, "roomiest_hole_radius_A": 1.94, "roomiest_hole_radius_in_the_bulk_A": 1.93, "repeat_in_coincidence_cells": 1, "found_by": "A search of 999 trials on interatomic potentials, ranked by the learned PET-MAD, varied the grains' slide, the boundary's number of atoms and its repeat, at the crystal's composition. r²SCAN relaxed the lowest candidates, and this is the lowest of those that ended soundly, or the simplest that ties with it."}, "in_the_perfect_crystal": [{"defect": "Ru in place of Ni, with one Ni vacancy", "searched": {"PET-MAD": {"starts": 44, "forms": 29, "paths": 62}, "r²SCAN": {"forms": 12, "paths": 2, "further_tops_looked_at": 3}}, "forms": [{"form": "A", "Ru": {"neighbours_A": {"Si": [2.31, 2.34, 2.37, 2.37, 2.39, 2.44], "Ni": [2.67, 2.7, 2.72, 2.79]}, "next_atom_beyond_those_A": 3.48, "Voronoi_volume_A3": 12.0, "from_the_nearest_Ni_site_A": 0.06, "Bader_charge_e": -1.1}, "emptiest_Ni_site_before_it_was_emptied": {"neighbours_A": {"Si": [2.26, 2.31, 2.31, 2.36, 2.39, 2.39], "Ni": [2.64, 2.64, 2.69, 2.69]}, "next_atom_beyond_those_A": 3.34, "Voronoi_volume_A3": 11.5}, "nearest_atom_to_that_site_now_A": 2.11, "Ru_to_that_A": 3.28, "over_the_lowest_form_eV": {"r²SCAN": 0.0}}, {"form": "B", "Ru": {"neighbours_A": {"Si": [2.31, 2.34, 2.35, 2.4, 2.42, 2.42], "Ni": [2.7, 2.7, 2.75, 2.75]}, "next_atom_beyond_those_A": 3.34, "Voronoi_volume_A3": 12.1, "from_the_nearest_Ni_site_A": 0.02, "Bader_charge_e": -1.08}, "emptiest_Ni_site_before_it_was_emptied": {"neighbours_A": {"Si": [2.26, 2.31, 2.31, 2.36, 2.39, 2.39], "Ni": [2.64, 2.64, 2.69, 2.69]}, "next_atom_beyond_those_A": 3.34, "Voronoi_volume_A3": 11.5}, "nearest_atom_to_that_site_now_A": 2.08, "Ru_to_that_A": 5.7, "over_the_lowest_form_eV": {"r²SCAN": 0.06}}, {"form": "C", "Ru": {"neighbours_A": {"Si": [2.32, 2.33, 2.37, 2.38, 2.41, 2.43], "Ni": [2.69, 2.7, 2.74]}, "next_atom_beyond_those_A": 3.22, "Voronoi_volume_A3": 12.5, "from_the_nearest_Ni_site_A": 0.08, "Bader_charge_e": -1.08}, "emptiest_Ni_site_before_it_was_emptied": {"neighbours_A": {"Si": [2.26, 2.31, 2.31, 2.36, 2.39, 2.39], "Ni": [2.64, 2.64, 2.69, 2.69]}, "next_atom_beyond_those_A": 3.34, "Voronoi_volume_A3": 11.5}, "nearest_atom_to_that_site_now_A": 2.15, "Ru_to_that_A": 2.61, "over_the_lowest_form_eV": {"r²SCAN": 0.15}}], "main_hops": [{"hop": 1, "between_forms": ["C", "C"], "atoms_that_move_A": [["Ru", 2.53]], "Ru_at_the_top": {"neighbours_A": {"Si": [2.2, 2.32, 2.34]}, "next_atom_beyond_those_A": 2.58, "Voronoi_volume_A3": 14.1, "Bader_charge_e": -0.91}, "top_over_its_two_ends_eV": {"r²SCAN": [2.86, 2.86]}, "top_over_the_lowest_form_eV": {"r²SCAN": 3.01}}], "lowest_route_in_any_direction": {"hops_in_a_repeat": 14, "repeat_A": 3.35, "highest_hop": 1, "migration_barrier_eV": {"r²SCAN": 3.01, "PBEsol": 2.81, "RPBE": 2.64}}}], "at_the_boundary": [{"defect": "Ru in place of Ni, with one Ni vacancy", "searched": {"PET-MAD": {"starts": 148, "forms": 151, "paths": 431}, "r²SCAN": {"forms": 23, "paths": 8, "further_tops_looked_at": 12}}, "forms": [{"form": "A", "Ru": {"height_A": 1.19, "neighbours_A": {"Si": [2.34, 2.35, 2.36, 2.42, 2.46, 2.51, 3.01], "Ni": [2.63, 2.71, 2.73, 2.82]}, "next_atom_beyond_those_A": 3.47, "Voronoi_volume_A3": 12.6, "from_the_nearest_Ni_site_A": 0.16, "Bader_charge_e": -0.91}, "emptiest_Ni_site_before_it_was_emptied": {"height_A": 1.3, "neighbours_A": {"Si": [2.31, 2.31, 2.33, 2.34, 2.43, 2.64], "Ni": [2.6, 2.65, 2.67, 2.76, 2.77]}, "next_atom_beyond_those_A": 3.21, "Voronoi_volume_A3": 11.8}, "nearest_atom_to_that_site_now_A": 2.01, "Ru_to_that_A": 2.5, "over_the_lowest_form_eV": {"r²SCAN": 0.0}}, {"form": "B", "Ru": {"height_A": 1.23, "neighbours_A": {"Si": [2.34, 2.34, 2.41, 2.48, 2.51, 2.58], "Ni": [2.63, 2.71, 2.73, 2.73, 2.82]}, "next_atom_beyond_those_A": 3.12, "Voronoi_volume_A3": 12.3, "from_the_nearest_Ni_site_A": 0.12, "Bader_charge_e": -0.83}, "emptiest_Ni_site_before_it_was_emptied": {"height_A": 1.3, "neighbours_A": {"Si": [2.31, 2.31, 2.33, 2.34, 2.43, 2.64], "Ni": [2.6, 2.65, 2.67, 2.76, 2.77]}, "next_atom_beyond_those_A": 3.21, "Voronoi_volume_A3": 11.8}, "nearest_atom_to_that_site_now_A": 1.94, "Ru_to_that_A": 4.01, "over_the_lowest_form_eV": {"r²SCAN": 0.08}}, {"form": "C", "Ru": {"height_A": 1.26, "neighbours_A": {"Si": [2.37, 2.37, 2.38, 2.42, 2.43, 2.57], "Ni": [2.67, 2.68, 2.7, 2.74, 2.78]}, "next_atom_beyond_those_A": 3.22, "Voronoi_volume_A3": 12.1, "from_the_nearest_Ni_site_A": 0.08, "Bader_charge_e": -0.88}, "emptiest_Ni_site_before_it_was_emptied": {"height_A": 1.3, "neighbours_A": {"Si": [2.31, 2.31, 2.33, 2.34, 2.43, 2.64], "Ni": [2.6, 2.65, 2.67, 2.76, 2.77]}, "next_atom_beyond_those_A": 3.21, "Voronoi_volume_A3": 11.8}, "nearest_atom_to_that_site_now_A": 1.99, "Ru_to_that_A": 4.04, "over_the_lowest_form_eV": {"r²SCAN": 0.09}}, {"form": "D", "Ru": {"height_A": 2.64, "neighbours_A": {"Si": [2.32, 2.32, 2.4, 2.42, 2.42, 2.44]}, "next_atom_beyond_those_A": 2.73, "Voronoi_volume_A3": 12.7, "from_the_nearest_Ni_site_A": 0.12, "Bader_charge_e": -1.02}, "emptiest_Ni_site_before_it_was_emptied": {"height_A": 1.3, "neighbours_A": {"Si": [2.31, 2.31, 2.33, 2.34, 2.43, 2.64], "Ni": [2.6, 2.65, 2.67, 2.76, 2.77]}, "next_atom_beyond_those_A": 3.21, "Voronoi_volume_A3": 11.8}, "nearest_atom_to_that_site_now_A": 2.16, "Ru_to_that_A": 2.66, "over_the_lowest_form_eV": {"r²SCAN": 0.29}}, {"form": "E", "Ru": {"height_A": 1.25, "neighbours_A": {"Si": [2.36, 2.36, 2.37, 2.38, 2.43, 2.53], "Ni": [2.67, 2.67, 2.7, 2.76]}, "next_atom_beyond_those_A": 3.08, "Voronoi_volume_A3": 12.3, "from_the_nearest_Ni_site_A": 0.08, "Bader_charge_e": -0.99}, "emptiest_Ni_site_before_it_was_emptied": {"height_A": 2.73, "neighbours_A": {"Si": [2.25, 2.29, 2.31, 2.36, 2.39, 2.44], "Ni": [2.66, 2.68, 2.68, 2.76]}, "next_atom_beyond_those_A": 3.25, "Voronoi_volume_A3": 11.6}, "nearest_atom_to_that_site_now_A": 2.08, "Ru_to_that_A": 2.84, "over_the_lowest_form_eV": {"r²SCAN": 0.37}}], "main_hops": [{"hop": 1, "between_forms": ["E", "D"], "atoms_that_move_A": [["Ru", 2.74]], "Ru_at_the_top": {"height_A": 1.85, "neighbours_A": {"Si": [2.24, 2.34, 2.36, 2.54, 2.66], "Ni": [2.67, 2.78, 2.8]}, "next_atom_beyond_those_A": 3.0, "Voronoi_volume_A3": 14.1, "Bader_charge_e": -0.79}, "top_over_its_two_ends_eV": {"r²SCAN": [2.09, 2.17]}, "top_over_the_lowest_form_eV": {"r²SCAN": 2.46}}], "lowest_route_along_[001]": {"hops_in_a_repeat": 30, "repeat_A": {"[001]": 5.57, "[1-10]": 6.11}, "highest_hop": 1, "migration_barrier_eV": {"r²SCAN": 2.46, "PBEsol": 2.39, "RPBE": 2.18}}, "lowest_route_along_[1-10]": {"hops_in_a_repeat": 30, "repeat_A": {"[001]": 5.57, "[1-10]": 6.11}, "highest_hop": 1, "migration_barrier_eV": {"r²SCAN": 2.46, "PBEsol": 2.39, "RPBE": 2.18}}}], "result": {"in the perfect crystal": {"migration_barrier_eV": {"r²SCAN": 3.01, "PBEsol": 2.81, "RPBE": 2.64}}, "along [001]": {"migration_barrier_eV": {"r²SCAN": 2.46, "PBEsol": 2.39, "RPBE": 2.18}}, "along [1-10]": {"migration_barrier_eV": {"r²SCAN": 2.46, "PBEsol": 2.39, "RPBE": 2.18}}, "segregation_energy_eV_negative_if_bound": {"r²SCAN": -0.57, "PBEsol": -0.52, "RPBE": -0.49}, "easiest_top_over_the_lowest_state_in_the_perfect_crystal_eV": {"r²SCAN": 1.89, "PBEsol": 1.87, "RPBE": 1.69}, "easiest_direction_less_the_perfect_crystal_eV": {"r²SCAN": -0.54, "PBEsol": -0.42, "RPBE": -0.46}, "agreement": "The methods agree on the sign. In r²SCAN, PBEsol and RPBE the migration barrier is lower along the boundary. They span 0.12 eV, or 22% of the largest.", "with_the_segregation_energy_counted": {"about": "That difference plus the segregation energy is the change in the activation energy of the flux that this defect carries, while it's dilute and in equilibrium with the perfect crystal. A strongly bound one soon fills its sites, and then gains less. Another defect may carry more.", "easiest_direction_less_the_perfect_crystal_eV": {"r²SCAN": -1.11, "PBEsol": -0.95, "RPBE": -0.95}, "agreement": "The methods agree on the sign. In r²SCAN, PBEsol and RPBE that flux has a lower activation energy along the boundary. They span 0.16 eV, or 14% of the largest."}, "log10_rates": {"about": "The common logarithm of (kT/h) exp(−E/kT), per second, with that migration barrier as E. The prefactor is assumed, and entropies and correlation are left out, so it may be off by a few powers of ten. It's for a defect that is already there.", "at_100_C": {"easiest direction": {"r²SCAN": -20.3, "PBEsol": -19.4, "RPBE": -16.6, "spread": 3.7}, "perfect crystal": {"r²SCAN": -27.8, "PBEsol": -25.1, "RPBE": -22.8, "spread": 5.0}}, "at_400_C": {"easiest direction": {"r²SCAN": -5.3, "PBEsol": -4.7, "RPBE": -3.2, "spread": 2.1}, "perfect crystal": {"r²SCAN": -9.4, "PBEsol": -7.9, "RPBE": -6.6, "spread": 2.8}}}}, "structures": {"of": "Ru in place of Ni, with one Ni vacancy, at the boundary, relaxed in r²SCAN", "cell_A": [[5.5689, 6.1081, 0.0], [-5.5689, 6.1081, 0.0], [0.0, 0.0, 25.0817]], "boundary_at_z_A": 12.54, "symbols": "Si Si Si Si Si Si Si Si Si Si Si Si Ni Ni Ni Ni Ni Ni Ni Ni Ni Ni Ni Ni Si Si Si Si Si Si Si Si Si Si Si Si Si Si Si Si Si Si Si Si Si Si Si Si Si Si Si Si Si Si Si Si Si Si Si Si Si Si Si Si Si Si Si Si Si Si Si Si Si Si Si Si Si Si Si Si Si Si Si Si Ni Ni Ni Ni Ni Ni Ni Ni Ni Ni Ni Ni Ni Ni Ni Ni Ni Ni Ni Ni Ni Ni Ni Ni Ni Ni Ni Ni Ni Ni Ni Ni Ni Ni Ni Ni Ni Ni Ni Ni Ni Ni Ni Ni Ni Ni Ni Ni Ni Ni Ni Ni Ni Ni Ni Ni Ni Ni Ru", "lowest_form_A": [[4.61, 3.31, 0.41], [3.81, 0.9, 0.97], [0.95, 5.47, 1.93], [3.74, 2.42, 23.15], [1.02, 3.96, 24.11], [1.82, 0.26, 24.67], [4.61, 9.42, 0.41], [3.81, 7.01, 0.97], [0.95, 11.58, 1.93], [3.74, 8.52, 23.15], [1.02, 10.06, 24.11], [1.82, 6.37, 24.67], [5.26, 5.53, 0.01], [3.11, 4.83, 1.3], [0.39, 1.62, 1.34], [3.17, 4.68, 23.75], [0.33, 1.78, 23.78], [2.47, 2.48, 25.08], [5.26, 11.64, 0.01], [3.11, 10.94, 1.3], [0.39, 7.73, 1.34], [3.17, 10.78, 23.75], [0.33, 7.89, 23.78], [2.47, 8.59, 25.08], [1.89, 3.08, 2.24], [4.66, 1.53, 3.27], [3.71, 5.16, 3.64], [0.94, 3.66, 4.65], [1.85, 1.23, 5.1], [4.64, 5.8, 6.07], [3.7, 3.36, 6.46], [0.92, 1.82, 7.45], [1.82, 5.5, 7.89], [4.62, 3.98, 8.9], [3.66, 1.53, 9.3], [0.87, 6.08, 10.32], [1.86, 3.65, 10.63], [4.58, 2.15, 11.62], [3.7, 5.84, 12.11], [1.11, 2.59, 13.14], [1.77, 5.2, 13.52], [4.57, 0.68, 14.51], [3.71, 3.0, 14.74], [0.91, 4.6, 15.81], [1.88, 0.97, 16.18], [4.66, 2.47, 17.2], [3.72, 4.89, 17.63], [0.95, 0.34, 18.61], [1.88, 2.76, 19.0], [4.65, 4.3, 19.99], [3.74, 0.62, 20.44], [0.94, 2.12, 21.45], [1.88, 4.59, 21.81], [4.68, 0.03, 22.84], [1.89, 9.19, 2.24], [4.66, 7.64, 3.27], [3.71, 11.27, 3.64], [0.93, 9.77, 4.65], [1.85, 7.34, 5.09], [4.63, 11.91, 6.08], [3.7, 9.47, 6.46], [0.92, 7.93, 7.46], [1.83, 11.6, 7.86], [4.63, 10.1, 8.88], [3.68, 7.62, 9.28], [0.86, 12.14, 10.29], [1.83, 9.78, 10.62], [4.58, 8.24, 11.6], [3.86, 11.88, 12.07], [1.0, 8.94, 12.98], [1.87, 11.48, 13.44], [4.65, 6.76, 14.49], [3.69, 9.14, 14.8], [0.92, 10.72, 15.8], [1.86, 7.07, 16.19], [4.62, 8.57, 17.23], [3.73, 11.01, 17.64], [0.93, 6.43, 18.63], [1.86, 8.87, 19.01], [4.65, 10.4, 19.99], [3.73, 6.73, 20.43], [0.94, 8.23, 21.45], [1.88, 10.7, 21.81], [4.68, 6.14, 22.84], [5.22, 3.76, 2.73], [2.46, 0.79, 2.86], [0.34, 5.92, 4.17], [3.12, 2.94, 4.2], [5.22, 1.96, 5.54], [2.44, 5.08, 5.59], [0.33, 4.08, 6.95], [3.12, 1.09, 7.02], [5.21, 0.13, 8.35], [2.43, 3.25, 8.36], [0.3, 2.26, 9.67], [3.11, 5.39, 9.8], [5.23, 4.31, 11.21], [3.12, 3.66, 12.57], [0.21, 0.48, 12.55], [5.24, 4.49, 13.89], [0.34, 2.38, 15.34], [3.13, 5.34, 15.41], [5.23, 0.21, 16.72], [2.47, 3.17, 16.7], [0.36, 4.16, 18.08], [3.14, 1.05, 18.14], [5.24, 2.04, 19.51], [2.45, 5.03, 19.55], [0.35, 6.0, 20.89], [3.13, 2.88, 20.91], [5.24, 3.85, 22.22], [2.44, 0.71, 22.35], [5.22, 9.87, 2.73], [2.46, 6.9, 2.86], [0.34, 12.03, 4.16], [3.12, 9.05, 4.2], [5.22, 8.07, 5.53], [2.44, 11.19, 5.58], [0.33, 10.18, 6.95], [3.12, 7.2, 7.01], [5.21, 6.22, 8.34], [2.43, 9.35, 8.38], [0.32, 8.36, 9.68], [3.11, 11.48, 9.77], [2.39, 7.54, 11.21], [5.26, 10.4, 11.18], [3.12, 9.71, 12.54], [0.32, 6.71, 12.62], [2.48, 7.39, 13.87], [5.21, 10.56, 13.84], [0.4, 8.49, 15.28], [3.11, 11.45, 15.39], [5.24, 6.32, 16.72], [2.45, 9.32, 16.75], [0.36, 10.29, 18.09], [3.12, 7.14, 18.13], [5.24, 8.15, 19.51], [2.45, 11.14, 19.55], [0.35, 12.11, 20.88], [3.14, 8.98, 20.92], [5.24, 9.96, 22.22], [2.44, 6.82, 22.35], [2.38, 1.36, 11.35]], "top_of_the_easiest_route_A": [[4.61, 3.31, 0.41], [3.81, 0.9, 0.97], [0.95, 5.47, 1.93], [3.74, 2.42, 23.15], [1.02, 3.96, 24.11], [1.82, 0.26, 24.67], [4.61, 9.42, 0.41], [3.81, 7.01, 0.97], [0.95, 11.58, 1.93], [3.74, 8.52, 23.15], [1.02, 10.06, 24.11], [1.82, 6.37, 24.67], [5.26, 5.53, 0.01], [3.11, 4.83, 1.3], [0.39, 1.62, 1.34], [3.17, 4.68, 23.75], [0.33, 1.78, 23.78], [2.47, 2.48, 25.08], [5.26, 11.64, 0.01], [3.11, 10.94, 1.3], [0.39, 7.73, 1.34], [3.17, 10.78, 23.75], [0.33, 7.89, 23.78], [2.47, 8.59, 25.08], [1.89, 3.08, 2.24], [4.67, 1.51, 3.27], [3.71, 5.14, 3.64], [0.93, 3.64, 4.66], [1.86, 1.2, 5.08], [4.67, 5.77, 6.1], [3.75, 3.33, 6.43], [0.93, 1.76, 7.43], [1.84, 5.39, 7.96], [4.55, 3.95, 8.84], [3.72, 1.51, 9.27], [1.01, 6.11, 10.26], [2.17, 3.96, 10.39], [4.66, 2.48, 11.51], [3.66, 6.07, 12.7], [0.96, 2.89, 12.88], [1.61, 5.24, 13.53], [4.63, 0.74, 14.46], [3.7, 3.11, 14.78], [0.88, 4.68, 15.83], [1.86, 1.04, 16.18], [4.61, 2.54, 17.22], [3.7, 4.96, 17.63], [0.94, 0.38, 18.64], [1.85, 2.82, 19.01], [4.63, 4.34, 20.0], [3.73, 0.65, 20.44], [0.94, 2.14, 21.45], [1.87, 4.61, 21.82], [4.67, 0.04, 22.85], [1.9, 9.18, 2.24], [4.67, 7.62, 3.27], [3.73, 11.26, 3.64], [0.96, 9.74, 4.65], [1.9, 7.3, 5.11], [4.68, 11.86, 6.08], [3.69, 9.4, 6.48], [0.93, 7.87, 7.42], [1.91, 11.54, 7.88], [4.59, 10.06, 8.93], [3.73, 7.42, 9.31], [0.98, 12.31, 10.31], [1.73, 9.83, 10.59], [4.59, 8.35, 11.48], [3.79, 12.08, 12.1], [0.97, 8.96, 13.06], [1.78, 11.43, 13.5], [4.69, 6.9, 14.61], [3.64, 9.24, 14.79], [0.92, 10.79, 15.84], [1.83, 7.11, 16.25], [4.61, 8.64, 17.23], [3.7, 11.07, 17.65], [0.92, 6.48, 18.64], [1.84, 8.92, 19.03], [4.63, 10.44, 20.0], [3.73, 6.76, 20.45], [0.93, 8.25, 21.46], [1.87, 10.72, 21.82], [4.67, 6.14, 22.85], [5.23, 3.75, 2.74], [2.46, 0.78, 2.86], [0.36, 5.9, 4.16], [3.13, 2.92, 4.18], [5.25, 1.93, 5.51], [2.45, 5.04, 5.58], [0.32, 4.02, 6.98], [3.14, 1.05, 6.96], [5.22, 0.07, 8.34], [2.46, 3.16, 8.26], [0.46, 2.4, 9.65], [2.46, 1.57, 11.21], [3.1, 3.78, 12.54], [0.31, 0.7, 12.6], [2.46, 1.4, 13.84], [5.2, 4.59, 13.9], [0.35, 2.48, 15.31], [3.1, 5.4, 15.37], [5.21, 0.28, 16.73], [2.43, 3.26, 16.74], [0.33, 4.22, 18.09], [3.12, 1.1, 18.15], [5.22, 2.09, 19.52], [2.44, 5.07, 19.56], [0.34, 6.03, 20.89], [3.13, 2.9, 20.92], [5.23, 3.86, 22.22], [2.43, 0.72, 22.35], [5.23, 9.86, 2.73], [2.47, 6.89, 2.87], [0.34, 12.0, 4.17], [3.14, 9.03, 4.19], [5.22, 8.04, 5.53], [2.47, 11.16, 5.59], [0.37, 10.13, 6.94], [3.12, 7.1, 7.07], [5.32, 6.17, 8.31], [2.45, 9.28, 8.41], [0.36, 8.34, 9.61], [3.13, 11.5, 9.86], [2.45, 7.61, 11.22], [5.32, 10.52, 11.23], [3.05, 9.84, 12.47], [0.33, 6.78, 12.51], [2.4, 7.47, 13.96], [5.11, 10.67, 13.87], [0.35, 8.54, 15.33], [3.11, 11.52, 15.41], [5.23, 6.38, 16.76], [2.43, 9.36, 16.77], [0.34, 10.33, 18.1], [3.12, 7.21, 18.17], [5.23, 8.19, 19.52], [2.44, 11.18, 19.57], [0.34, 12.14, 20.89], [3.13, 9.01, 20.92], [5.23, 9.97, 22.22], [2.43, 6.83, 22.35], [4.39, 5.4, 10.69]]}, "run_times": ["search for forms and paths on the learned potential PET-MAD (143 atoms): 3,265 s on 16 vCPUs (Intel Xeon).", "r²SCAN relaxations of forms, paths and saddles in the DFT code, 12 runs (143 atoms): 13 to 107 s each on one H100.", "force constants on the learned potential PET-MAD, from which DFT's optimiser starts, 9 runs (143 atoms): 35 to 204 s each on 8 vCPUs (AMD EPYC, Intel Xeon).", "search for forms and paths on the learned potential PET-MAD, 10 runs (95 to 143 atoms): 3 to 834 s each on 8 vCPUs (AMD EPYC, Intel Xeon).", "r²SCAN single point, with a search for lower electronic states, in the DFT code, 6 runs (143 atoms): 37 to 47 s each on one H100.", "PBEsol stresses of the perfect crystal, for its lattice, in the DFT code (8 atoms): 54 s on 16 vCPUs (AMD EPYC).", "PBEsol single point, with a search for lower electronic states, in the DFT code, 2 runs (143 atoms): 20 s each on one H100.", "RPBE stresses of the perfect crystal, for its lattice, in the DFT code (8 atoms): 49 s on 16 vCPUs (AMD EPYC).", "RPBE single point, with a search for lower electronic states, in the DFT code, 2 runs (143 atoms): 20 s each on one H100.", "r²SCAN single point, with a search for lower electronic states, in the DFT code (144 atoms): 32 s on one H200.", "PBEsol single point, with a search for lower electronic states, in the DFT code (144 atoms): 21 s on one H200.", "RPBE single point, with a search for lower electronic states, in the DFT code (144 atoms): 19 s on one H200.", "r²SCAN relaxations of forms, paths and saddles in the DFT code, 9 runs (95 atoms): 318 to 560 s each on 8 vCPUs (AMD EPYC 9755).", "r²SCAN single point, with a search for lower electronic states, in the DFT code, 5 runs (95 to 96 atoms): 413 to 645 s each on 8 vCPUs (AMD EPYC, AMD EPYC 9755).", "PBEsol single point, with a search for lower electronic states, in the DFT code, 3 runs (95 to 96 atoms): 172 to 243 s each on 8 vCPUs (AMD EPYC, AMD EPYC 9755).", "RPBE single point, with a search for lower electronic states, in the DFT code, 3 runs (95 to 96 atoms): 156 to 296 s each on 8 vCPUs (AMD EPYC, AMD EPYC 9755)."]}